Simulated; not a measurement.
{"property": "segregation of a dopant, solute or vacancy to a planar fault", "host": "InP", "host_structure": "zinc-blende", "fault": "intrinsic stacking fault on (1 1 1)", "guest": "Sb on a site of P, neutral", "series": ["Guests on sites of P at the intrinsic stacking fault on (1 1 1) in zinc-blende InP"], "definition": "A segregation energy is that of the cell with the guest at a site, less that with it at the reference, 13.3 Å from the fault's middle. A negative one means that the fault binds the guest. The record is for this charge alone, which needn't be the stable one.", "method": "r²SCAN in VASP 6.6.1, with plane waves and PAW, in a fixed periodic cell of 192 sites, in which the faults lie 27 Å apart and the guest 14.6 Å from its images. The learned potential PET-MAD, which knows no charge, relaxed 20 starts, with the guest or its neighbours pushed off each site. r²SCAN relaxed every atom, from each ideal site, shaken and without symmetry. It took the PAW files P, In and Sb_GW, and our own optimiser moved the atoms. Any Bader charges are critic2's, on VASP's grid, and any moments are within the PAW spheres. The plane waves had a cutoff of 350 eV, with Gaussian smearing of 0.01 eV, and energies are taken to zero width. The k-mesh was 2×2×1, shifted off Γ. Each final structure was run with and without spin, unless it had closed shells and a gap of over 0.4 eV, and the lower state kept. HSE06 and PBEsol repeated the main sites as single points on r²SCAN's structures, at 350 and 350 eV. The structures were scaled by 0.998 for PBEsol, which brings the pure host to that functional's own volume. HSE06 began from r²SCAN's spin, at the one k-point (¼, ¼, ¼) and with a coarser grid for the orbitals, and its energies add r²SCAN's change from those to its own mesh and grid. There is no spin–orbit coupling, and no vibration or temperature. Neighbours are listed out to 3.14 Å, or to 1.22 times the nearest one's distance if that is more. The clean fault's and the perfect crystal's values are from smaller cells, with their own meshes and cutoffs.", "known_errors": "No segregation energy has been checked against a measurement. Wider or longer cells moved ten guests' energies by 0.003 eV (3%) on average, and at most by 0.019. A search with about three times the starts, and harder shakes, changed one of 32 cases drawn at random by over 0.01 eV: an interstitial H, by 0.08. None of those guests had a lone pair. Any checks and tests that are quoted were made in another program, our DFT code, on like cells. On 33 cases in semiconductors, the two programs' segregation energies differed on average by 0.005 eV (2%) in r²SCAN and 0.004 (2%) in HSE06, and at most by 0.04 of 1.5 eV.", "segregation_energy_on_the_site_nearest_the_fault's_middle_eV": {"r2SCAN": -0.005, "HSE06": -0.002, "PBEsol": -0.005}, "agreement": "Every method is within 0.01 of zero.", "sites": [{"height_ang": -0.43, "segregation_energy_eV": {"r2SCAN": -0.005, "HSE06": -0.002, "PBEsol": -0.005}, "r2SCAN": {"without_the_guest": {"stacking": "hexagonal", "neighbours_ang": "3 In at 2.576, 1 In at 2.581"}, "neighbours_ang": "3 In at 2.761, 1 In at 2.768", "move_off_the_site_ang": 0.01, "bader_charge_e": -0.5, "gap_on_a_mesh_that_misses_the_band_edges_eV": 1.77}}, {"height_ang": 3.01, "segregation_energy_eV": {"r2SCAN": -0.004, "HSE06": -0.002, "PBEsol": -0.004}, "r2SCAN": {"without_the_guest": {"stacking": "hexagonal", "neighbours_ang": "3 In at 2.574, 1 In at 2.581"}, "neighbours_ang": "3 In at 2.759, 1 In at 2.769", "move_off_the_site_ang": 0.0, "bader_charge_e": -0.5, "gap_on_a_mesh_that_misses_the_band_edges_eV": 1.78}}, {"height_ang": -3.87, "segregation_energy_eV": {"r2SCAN": -0.001}, "r2SCAN": {"without_the_guest": {"stacking": "cubic", "neighbours_ang": "4 In at 2.576"}, "neighbours_ang": "4 In at 2.762", "move_off_the_site_ang": 0.01, "bader_charge_e": -0.5, "gap_on_a_mesh_that_misses_the_band_edges_eV": 1.78}}, {"height_ang": -10.74, "segregation_energy_eV": {"r2SCAN": 0.0}, "r2SCAN": {"without_the_guest": {"stacking": "cubic", "neighbours_ang": "4 In at 2.575"}, "neighbours_ang": "3 In at 2.759, 1 In at 2.764", "move_off_the_site_ang": 0.0, "bader_charge_e": -0.5, "gap_on_a_mesh_that_misses_the_band_edges_eV": 1.81}}, {"height_ang": 13.31, "role": "the reference", "stands_at_eV": 0.0, "r2SCAN": {"without_the_guest": {"stacking": "cubic", "neighbours_ang": "4 In at 2.575"}, "neighbours_ang": "3 In at 2.759, 1 In at 2.764", "move_off_the_site_ang": 0.0, "bader_charge_e": -0.5, "gap_on_a_mesh_that_misses_the_band_edges_eV": 1.82}}], "change_in_the_fault's_energy_for_each_percent_of_those_sites_mJ_per_m2": {"about": "It's an estimate for dilute guests spread at random, with no segregation. One part sums the energies on the 3 atomic planes of P nearest the fault, and is uncertain by about 0.2, from the reference alone. The other is from the fault's own stress, as each per cent changes the lattice by +0.098%, taken as alike along all axes.", "r2SCAN": 0.2, "its_parts": {"from_the_sites": -0.1, "from_the_lattice": 0.3}}, "relaxation_volume_at_the_reference_from_the_cell's_pressure_r2SCAN_ang3": 15.5, "clean_fault_r2SCAN": {"energy_mJ_per_m2": 17.8, "expansion_along_the_normal_ang": 0.016, "volume_for_each_site_ang3": 26.3}, "perfect_crystal_r2SCAN": {"space_group": "F-43m (216)", "unstrained_cell_to_which_the_indices_refer": {"a_ang": 5.946, "b_ang": 5.946, "c_ang": 5.946, "alpha": 90.0, "beta": 90.0, "gamma": 90.0}, "bulk_modulus_at_fixed_shape_and_sites_GPa": 70, "unstrained_gap_on_its_own_denser_mesh_eV": 0.94}, "structures_r2SCAN": {"about": "The atoms are those nearest the guest, in Å from it, with z along the fault's normal.", "cell_ang": [[12.614, -7.283, 0.0], [0.0, 14.566, 0.0], [0.0, 0.0, 27.482]], "at_a_height_of_-0.43_ang": ["Sb 0.000 0.000 0.000", "In 2.250 1.300 0.933", "In 0.000 -2.599 0.935", "In -2.251 1.301 0.933", "In 0.001 0.001 -2.768", "P 2.126 -3.688 0.009", "P -2.126 -3.689 0.009", "P -4.258 0.004 0.009", "P 2.132 3.687 0.009", "P 4.259 0.004 0.009", "P -2.132 3.687 0.009", "P 0.000 -2.460 -3.489", "P 2.133 1.232 -3.489", "P -2.131 1.231 -3.489", "P 0.001 -2.458 3.500", "P -2.129 1.231 3.499", "P 2.131 1.231 3.499", "In 0.001 0.002 4.280"], "at_the_reference": ["Sb 0.000 0.000 0.000", "In -2.251 -1.301 0.924", "In 0.002 2.599 0.924", "In 2.252 -1.299 0.924", "In 0.003 0.001 -2.764", "P -4.256 -0.002 0.000", "P -2.128 -3.687 -0.001", "P -2.125 3.688 0.000", "P 2.129 3.687 0.000", "P 2.132 -3.686 0.000", "P 4.259 -0.002 0.000", "P -2.130 1.231 -3.483", "P 0.002 -2.461 -3.484", "P -2.129 -1.231 3.485", "P 2.135 1.232 -3.483", "P 0.002 2.461 3.486", "P 2.134 -1.231 3.486"]}, "run_times": ["r²SCAN relaxation of the perfect crystal, in VASP (2 atoms): 128 s on 16 vCPUs (AMD EPYC).", "r²SCAN relaxation of a fault, with single points of it and of the perfect crystal, in VASP (16 atoms): 157 s on 32 vCPUs (AMD EPYC).", "a search of a guest's sites and forms on the learned potential PET-MAD (192 atoms): 60 s on 16 vCPUs (Intel Xeon).", "r²SCAN runs of the wide cell without a guest, in VASP, 2 runs (192 atoms): 570 to 2,124 s each on 32 vCPUs (AMD EPYC).", "r²SCAN relaxation and single point of a guest at one site, in VASP, 5 runs (192 atoms): 1,411 to 2,076 s each on 32 vCPUs (AMD EPYC).", "HSE06 single points on r²SCAN's structures, in VASP, 3 runs (192 atoms): 3,219 to 3,618 s each on 32 vCPUs (AMD EPYC, Intel Xeon).", "PBEsol search for the perfect crystal's volume, in VASP (2 atoms): 20 s on 16 vCPUs (AMD EPYC).", "PBEsol single points on r²SCAN's structures, in VASP, 3 runs (192 atoms): 258 to 396 s each on 32 vCPUs (AMD EPYC)."]}